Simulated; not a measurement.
{"material": "TaMoN", "structure_type": "space group P4/nmm", "space_group": "P4/nmm (129)", "method": "Plane-wave PAW DFT, on a perfect, fully ordered crystal. r²SCAN, PBEsol and RPBE each relaxed it at 0 K within its space group, and searched its primitive cell for a lower electronic or magnetic state. Each keeps its own lattice. The main method is r²SCAN, whose lattice and moments any further method takes, with no such search. Spin–orbit coupling is left out unless it's named. The values are thermal means at 295 K over the interpolated bands' Fermi surface, of both spins. ρλ is the resistivity times the mean free path if every state has the same path, and at equal specularity and reflection a lower one usually means that walls and grain boundaries cost less. Its mean is that of the mean conductivity. The ballistic conductance is per area of the named plane. Sheets are counted in the double-zone scheme where the space group sticks bands together. These values have no lab check of their own.", "conventional_cell_by_method": {"r²SCAN": {"a_A": 3.0775, "c_A": 7.8151}, "PBEsol": {"a_A": 3.0664, "c_A": 7.7472}, "RPBE": {"a_A": 3.1065, "c_A": 7.8757}}, "primitive_cell_in_r²SCAN": {"vectors_A": [[3.0775, 0.0, 0.0], [0.0, 3.0775, 0.0], [0.0, 0.0, 7.8151]], "fractional_sites": [["Ta", 0.5, 0.0, 0.1664], ["Ta", 0.0, 0.5, 0.8336], ["Mo", 0.5, 0.0, 0.5969], ["Mo", 0.0, 0.5, 0.4031], ["N", 0.5, 0.0, 0.8767], ["N", 0.0, 0.5, 0.1233]]}, "doubts": ["Some of these results are doubtful; see the notes after them."], "by_method": {"r²SCAN": {"rho_lambda_1e-16_ohm_m2": {"along a": 9.29, "along c": 81.1, "mean": 13.2}, "ballistic_conductance_1e15_S_m2": {"(001)": 0.206, "(100)": 0.742, "(110)": 0.65, "(101)": 0.693, "(111)": 0.633, "mean over all planes": 0.569}, "area_of_both_spins_per_A2": 23.2, "mean_speed_1e5_m_s": 8.22, "states_per_eV_and_atom": 0.231}, "PBEsol": {"rho_lambda_1e-16_ohm_m2": {"along a": 9.01, "along c": 64.3, "mean": 12.6}, "ballistic_conductance_1e15_S_m2": {"(001)": 0.241, "(100)": 0.768, "(110)": 0.674, "(101)": 0.717, "(111)": 0.656, "mean over all planes": 0.594}, "area_of_both_spins_per_A2": 24.2, "mean_speed_1e5_m_s": 8.3, "states_per_eV_and_atom": 0.235}, "RPBE": {"rho_lambda_1e-16_ohm_m2": {"along a": 9.4, "along c": 76.0, "mean": 13.3}, "ballistic_conductance_1e15_S_m2": {"(001)": 0.215, "(100)": 0.735, "(110)": 0.643, "(101)": 0.686, "(111)": 0.625, "mean over all planes": 0.565}, "area_of_both_spins_per_A2": 23.0, "mean_speed_1e5_m_s": 7.9, "states_per_eV_and_atom": 0.245}, "r²SCAN with spin–orbit coupling": {"rho_lambda_1e-16_ohm_m2": {"along a": 9.66, "along c": 94.1, "mean": 13.8}, "ballistic_conductance_1e15_S_m2": {"(001)": 0.186, "(100)": 0.719, "(110)": 0.617, "(101)": 0.67, "(111)": 0.6, "mean over all planes": 0.544}, "area_of_both_spins_per_A2": 22.2, "mean_speed_1e5_m_s": 8.13, "states_per_eV_and_atom": 0.219}, "LAK": {"rho_lambda_1e-16_ohm_m2": {"along a": 9.43, "along c": 88.4, "mean": 13.4}, "ballistic_conductance_1e15_S_m2": {"(001)": 0.197, "(100)": 0.729, "(110)": 0.641, "(101)": 0.681, "(111)": 0.623, "mean over all planes": 0.559}, "area_of_both_spins_per_A2": 22.8, "mean_speed_1e5_m_s": 8.22, "states_per_eV_and_atom": 0.227}, "TASK": {"rho_lambda_1e-16_ohm_m2": {"along a": 9.27, "along c": 83.5, "mean": 13.2}, "ballistic_conductance_1e15_S_m2": {"(001)": 0.203, "(100)": 0.742, "(110)": 0.652, "(101)": 0.693, "(111)": 0.634, "mean over all planes": 0.569}, "area_of_both_spins_per_A2": 23.2, "mean_speed_1e5_m_s": 8.56, "states_per_eV_and_atom": 0.222}, "HSE06": {"rho_lambda_1e-16_ohm_m2": {"along a": 9.52, "along c": 93.4, "mean": 13.6}, "ballistic_conductance_1e15_S_m2": {"(001)": 0.194, "(100)": 0.723, "(110)": 0.632, "(101)": 0.674, "(111)": 0.614, "mean over all planes": 0.552}, "area_of_both_spins_per_A2": 22.5, "mean_speed_1e5_m_s": 9.54, "states_per_eV_and_atom": 0.193}}, "mean_rho_lambda": {"range_across_methods_as_percent_of_their_mean": 8.6, "over_copper's_in_the_same_functional": {"r²SCAN": 2.0, "PBEsol": 1.94, "RPBE": 1.92, "r²SCAN with spin–orbit coupling": 2.09, "LAK": 2.04, "TASK": 2.0, "HSE06": 2.06}}, "sheets_in_r²SCAN_at_0_K_with_at_least_1_percent_of_the_area": [{"copies": 1, "form": "open", "percent_of_the_area": 42.0, "mean_speed_1e5_m_s": 8.42}, {"copies": 1, "form": "open", "percent_of_the_area": 28.0, "mean_speed_1e5_m_s": 8.24}, {"copies": 1, "form": "open", "percent_of_the_area": 24.0, "mean_speed_1e5_m_s": 8.68}, {"copies": 1, "form": "closed, around electrons", "percent_of_the_area": 3.7, "mean_speed_1e5_m_s": 4.62}, {"copies": 4, "form": "closed, around electrons", "percent_of_the_area": 2.0, "mean_speed_1e5_m_s": 6.08}], "percent_of_the_projected_states_within_0.1_eV_of_the_Fermi_level_in_r²SCAN": {"Ta s": 2, "Ta p": 1, "Ta d": 45, "Mo s": 1, "Mo p": 1, "Mo d": 44, "N s": 1, "N p": 7}, "notes_on_the_results": {"doubts": ["Its lattice has imaginary harmonic phonons at 295 K in r²SCAN, PBEsol, RPBE and r²SCAN with spin–orbit coupling, of up to 3.2i meV. Whether the real crystal keeps this structure wasn't calculated."]}, "run_times": ["r²SCAN relaxation of the crystal, with a search for lower electronic states, in the DFT code (6 atoms): 75 s on 32 vCPUs (AMD EPYC).", "PBEsol relaxation of the crystal, with a search for lower electronic states, in the DFT code (6 atoms): 126 s on 32 vCPUs (Intel Xeon).", "RPBE relaxation of the crystal, with a search for lower electronic states, in the DFT code (6 atoms): 41 s on 32 vCPUs (AMD EPYC).", "r²SCAN Fermi surface, in the DFT code (6 atoms): 25 s on 16 vCPUs (AMD EPYC 9755).", "PBEsol Fermi surface, in the DFT code (6 atoms): 12 s on 16 vCPUs (Intel Xeon 6975P-C).", "RPBE Fermi surface, in the DFT code (6 atoms): 20 s on 16 vCPUs (Intel Xeon).", "r²SCAN with spin–orbit coupling Fermi surface, in the DFT code (6 atoms): 107 s on 16 vCPUs (Intel Xeon).", "LAK Fermi surface, in the DFT code (6 atoms): 16 s on 16 vCPUs (Intel Xeon).", "TASK Fermi surface, in the DFT code (6 atoms): 15 s on 16 vCPUs (Intel Xeon 6975P-C).", "HSE06 Fermi surface, in the DFT code (6 atoms): 113 s on 16 vCPUs (Intel Xeon 6975P-C)."]}